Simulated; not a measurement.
{"material": "amorphous As₂₂Ge₁₆Si₉Se₃₂.₉S₂₀.₁", "family": "chalcogenide glasses", "design": {"Ge": 16, "As": 22, "Sb": 0, "Si": 9, "Ga": 0, "chalcogens": {"Se": 62, "S": 38}}, "nominal_atomic_percent": {"As": 22, "Ge": 16, "Si": 9, "Se": 32.86, "S": 20.14}, "method": "One small cell of this glass, which a learned potential quenched from the melt. r²SCAN-D3 in the DFT code relaxed the atoms without spin, in a cell whose volume the potential had set, and HSE06 was run on the result. A gap lies between a cell's highest filled and lowest empty levels at Γ. The gap without tail states leaves about four orbitals per hundred atoms out of each band. The formation energy is from the elements' crystals, with no correction. The quench is many orders of magnitude faster than any real melt's, and the glass has no hydrogen or pores, so a deposited film may be denser or lighter. This composition may crystallise or unmix when it is really melted. In tests r²SCAN-D3 lowered the potential's resting cells by 20 to 75 meV/atom, so the potential's structures are approximate.", "check_against_measurements": "None of these values has been checked against measurements.", "atoms_in_the_cell": {"As": 18, "Ge": 13, "S": 16, "Se": 27, "Si": 8}, "shows_crystalline_order": false, "formation_energy_ev_per_atom": -0.217, "r2scan_gap_ev": 0.859, "r2scan_gap_without_tail_states_ev": 1.678, "hse06_gap_ev": 1.267, "hse06_gap_without_tail_states_ev": 2.159, "relaxation": {"converged": true, "steps": 11, "energy_change_ev": -2.029, "largest_force_left_ev_per_angstrom": 0.047}, "structure_from_the_learned_potential": {"cubic_cell_side_angstrom": 13.381, "positions_angstrom": {"As": [[9.899, 1.246, 5.336], [4.522, 3.271, 1.531], [6.382, 4.301, 6.641], [0.614, 8.68, 8.306], [1.289, 2.418, 1.131], [3.822, 0.615, 4.248], [3.988, 6.187, 3.705], [12.775, 4.025, 1.053], [9.743, 2.863, 3.448], [4.284, 0.804, 1.813], [8.13, 6.79, 4.389], [11.278, 1.064, 0.315], [6.742, 0.309, 1.817], [0.7, 6.076, 1.244], [2.713, 5.864, 13.108], [0.128, 1.32, 12.603], [8.483, 4.424, 5.031], [7.272, 10.094, 2.574]], "Ge": [[10.603, 7.34, 3.079], [5.405, 2.565, 12.719], [6.617, 6.751, 6.345], [3.197, 6.063, 6.86], [6.334, 5.889, 2.939], [12.723, 12.23, 9.136], [3.966, 4.433, 10.142], [12.392, 9.556, 6.578], [12.009, 3.81, 3.389], [9.743, 7.638, 7.968], [7.075, 12.396, 5.344], [11.529, 12.131, 12.646], [0.783, 6.925, 4.436]], "S": [[9.818, 5.762, 1.526], [6.523, 3.668, 2.532], [10.306, 8.793, 6.152], [7.483, 11.321, 7.287], [0.151, 2.632, 4.542], [8.779, 6.925, 11.856], [10.731, 2.512, 7.045], [11.81, 8.582, 13.067], [6.877, 0.524, 9.701], [11.938, 5.782, 4.497], [0.995, 6.327, 6.718], [1.322, 13.291, 9.144], [12.169, 5.937, 11.241], [10.879, 5.698, 7.953], [4.32, 13.023, 8.02], [4.164, 2.866, 8.533]], "Se": [[9.178, 9.337, 1.248], [0.093, 9.299, 4.49], [11.029, 13.173, 10.407], [10.551, 9.004, 9.742], [11.821, 0.158, 2.465], [3.877, 1.061, 11.619], [12.033, 11.898, 6.908], [3.756, 11.043, 11.089], [7.816, 4.022, 8.582], [5.737, 10.306, 9.969], [6.322, 6.994, 0.846], [0.679, 12.429, 12.859], [7.483, 1.316, 5.704], [3.695, 4.342, 5.237], [7.389, 7.818, 8.284], [4.909, 11.859, 4.522], [5.948, 4.455, 11.445], [2.473, 10.052, 7.555], [0.305, 10.267, 10.282], [1.914, 7.854, 11.932], [2.015, 4.212, 11.51], [1.713, 12.873, 3.78], [6.44, 11.521, 0.807], [7.428, 1.391, 13.169], [8.719, 11.541, 3.854], [4.477, 7.798, 5.581], [4.038, 6.51, 9.023]], "Si": [[8.568, 7.199, 0.594], [10.783, 7.555, 11.48], [6.137, 12.152, 8.693], [0.419, 1.197, 2.993], [9.547, 4.266, 7.154], [13.28, 7.102, 12.654], [2.237, 11.377, 9.399], [4.828, 1.101, 9.538]]}}, "structure_relaxed_by_dft": {"cubic_cell_side_angstrom": 13.381, "positions_angstrom": {"As": [[9.906, 1.23, 5.324], [4.485, 3.273, 1.466], [6.429, 4.119, 6.163], [0.625, 8.459, 8.273], [1.284, 2.326, 1.268], [3.974, 0.696, 4.272], [3.824, 6.499, 3.498], [12.76, 3.87, 1.049], [9.717, 2.881, 3.477], [4.349, 0.841, 1.809], [8.096, 6.775, 4.274], [11.302, 0.944, 0.428], [6.794, 0.268, 1.78], [0.676, 5.956, 1.241], [2.716, 5.882, 13.171], [0.169, 1.134, 12.793], [8.684, 4.522, 5.041], [7.207, 10.034, 2.485]], "Ge": [[10.646, 7.49, 3.211], [5.512, 2.56, 12.705], [6.593, 6.627, 6.254], [3.283, 5.741, 6.925], [6.196, 5.958, 2.818], [12.64, 12.25, 9.197], [4.107, 4.593, 10.179], [12.457, 9.539, 6.6], [12.057, 3.828, 3.439], [9.749, 7.583, 8.006], [7.102, 12.279, 5.363], [11.613, 12.023, 12.662], [0.847, 7.096, 4.361]], "S": [[9.866, 5.904, 1.604], [6.532, 3.789, 2.387], [10.396, 8.599, 6.16], [7.473, 11.273, 7.326], [0.057, 2.598, 4.71], [8.821, 6.96, 11.871], [10.71, 2.41, 7.126], [11.807, 8.65, 13.045], [6.917, 0.576, 9.638], [11.961, 5.839, 4.436], [1.106, 6.668, 6.7], [1.297, 13.213, 9.119], [12.258, 6.035, 11.192], [10.841, 5.603, 8.192], [4.299, 13.107, 8.015], [4.221, 2.994, 8.55]], "Se": [[9.205, 9.44, 1.239], [13.35, 9.411, 4.42], [11.08, 13.323, 10.485], [10.512, 9.021, 9.71], [11.82, 0.103, 2.664], [3.94, 1.119, 11.6], [11.921, 11.837, 6.966], [3.685, 11.09, 11.095], [7.577, 3.866, 8.246], [5.561, 10.324, 9.879], [6.37, 7.214, 0.798], [0.749, 12.239, 13.072], [7.469, 1.217, 5.519], [3.099, 4.461, 4.165], [7.407, 7.556, 8.269], [4.904, 11.838, 4.597], [6.085, 4.506, 11.464], [2.44, 9.941, 7.631], [0.119, 10.262, 10.265], [1.929, 8.018, 12.264], [2.117, 4.275, 11.482], [1.821, 12.96, 4.033], [6.291, 11.509, 0.809], [7.542, 1.416, 13.184], [8.703, 11.338, 3.901], [4.531, 7.713, 5.694], [4.041, 6.696, 9.154]], "Si": [[8.641, 7.298, 0.584], [10.821, 7.589, 11.477], [6.122, 12.205, 8.69], [0.422, 1.173, 3.152], [9.584, 4.191, 7.25], [13.289, 7.12, 12.741], [2.06, 11.249, 9.481], [4.858, 1.191, 9.516]]}}, "run_times": ["a learned potential's quench at 0.5 K/ps in LAMMPS, 4 melts to a run, 4 runs (399 to 401 atoms): 6,306 to 7,694 s each on 4 vCPUs (AMD EPYC).", "a learned potential's quench of 6 small cells in LAMMPS (80 atoms): 224 s on 4 vCPUs (AMD EPYC).", "r²SCAN-D3 relaxation, 6 runs (80 to 83 atoms): 148 to 320 s each on 16 vCPUs (AMD EPYC).", "r²SCAN-D3 single point, 6 runs (80 to 83 atoms): 9 to 17 s each on 16 vCPUs (AMD EPYC).", "HSE06 single point, 6 runs (80 to 83 atoms): 26 to 49 s each on 16 vCPUs (AMD EPYC)."]}